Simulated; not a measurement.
{"formula": "Li2YAtO6", "space_group": "R-3", "property": "band gap", "method": {"name": "HSE06, without phonons or spin–orbit coupling, but for the values that name the coupling", "program": "dft", "known_error": "In our tests on 150 semiconductors to which it gave 1 to 4 eV, HSE06 missed the measured gap by 0.3 eV on average, and was up to about 1 eV too narrow in ionic ones."}, "notes": ["The change that spin–orbit coupling makes to the gap is from HSE06 made self-consistent with it.", "In our tests on 16 gaps under 4 eV, HSE06 with the coupling was 0.2 eV narrower than measured on average, and it can be 1 eV narrower in an ionic crystal.", "Coordinates of k are in the reciprocal axes of the conventional cell.", "The remaining notes are on the crystal's structure and ground state.", "Nearly all the compounds of At from which the hull is built are copies of like elements' compounds, so a missing competing phase is likelier than usual.", "Spin–orbit coupling, left out unless a result names it, is strong in At. In our r²SCAN tests it raised four astatides' formation energies by 0.2 eV per At atom, lowered KAtF₄'s by as much, and narrowed the astatides' gaps by up to 0.9 eV."], "structure": {"cell": {"a": 5.265, "c": 15.36}, "sites": [["Li", "6c", 0, 0, 0.2025], ["Y", "3a", 0, 0, 0], ["At", "3b", 0, 0, 0.5], ["O", "18f", 0.0121, 0.3634, 0.2392]], "relaxed_in": "r²SCAN", "starting_structure": "a guess, made by putting other elements into another crystal's structure, with its cell estimated from like compounds, by learned potentials and a fit to DFT's volumes"}, "values": {"band_gap_eV": 3.03, "gap_type": "indirect", "valence_top_at": "zone-boundary point k = (0.5, 0, 0.5)", "conduction_bottom_at": "zone-boundary point k = (0, 0.5, 1)", "least_direct_gap_eV": 3.24, "least_direct_gap_at": "zone-boundary point k = (0, 0.5, 1)", "band_gap_with_spin_orbit_eV": 3.09, "least_direct_gap_with_spin_orbit_eV": 3.29}, "ground_state": {"method": "r²SCAN", "program": "dft", "energy_above_hull_meV_per_atom": 62, "band_gap_eV": 1.9, "band_gap_with_spin_orbit_eV": 1.94, "magnetic_order": "none"}, "run_times": {"this_property": ["HSE06 single point with band energies, 2 runs (10 atoms): 24 s (50 k-points, bands at 2 k-points) and 30 s (81 k-points, bands at 4 k-points) on 16 vCPUs (Intel Xeon).", "HSE06+SOC single point with band energies (10 atoms, 50 k-points, bands at 2 k-points): 98 s on 16 vCPUs (Intel Xeon).", "Together these used 41 vCPU-minutes."]}}